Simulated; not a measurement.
{"formula": "K3AsO3Se", "space_group": "P2_1/m", "property": "orbital make-up of the electronic states", "method": {"name": "r²SCAN, with Löwdin's projections of the states", "program": "our DFT code", "known_error": "In our tests on 61 crystals, our DFT code and VASP agreed within 0.05 eV on a centre and 1 point on a share nine times in ten, but another choice of orbitals often changes a share by 10 to 60% of itself, and typically moves a centre by 0.1 eV, or by 0.3 for an early metal's d and 0.7 for a metal's p."}, "notes": ["Our DFT code projects the states on free atoms' orbitals, made orthogonal by Löwdin's method, and our own script averages over energy, so counts and shares are approximate.", "A shell's centre is the mean energy of the middle 80% of its filled states, over all its element's atoms, and its marks are the means around their 10% and 90% points. Its count includes its share of the bonds, so a formally empty shell has one too.", "What a shell has below the lowest energy that is counted, as in the 2s bands of N, O and F, is left out, so its count can be short.", "Energies are from the valence-band top, and states are counted down to −12 eV, or −17 for K 3p and As 4s. A shell may have gaps between its marks, so its centre is a mean and needn't be a level. Weight in a distant band can pull a mark far out, and the centre too.", "The shares of the highest filled and the lowest empty state are means over any states that are degenerate with them. Those within 0.3 eV can differ, since a flatter band nearby can outweigh that state.", "These states are calculated without spin–orbit coupling, which would split Se 4p.", "The remaining notes are on the crystal's structure and ground state.", "The gap in r²SCAN is typically 20 to 30% too narrow, by our tests."], "caution": "Some of these results are doubtful; see the notes after them.", "values": {"filled_shells": {"K 3p": {"electrons_per_atom": 6.0, "centre_eV": -12.41, "lower_mark_eV": -12.6, "upper_mark_eV": -12.2}, "As 4s": {"electrons_per_atom": 0.7, "centre_eV": -8.29, "lower_mark_eV": -11.8, "upper_mark_eV": -7.8}, "As 4p": {"electrons_per_atom": 1.5, "centre_eV": -4.37, "lower_mark_eV": -8.7, "upper_mark_eV": -3.8}, "O 2p": {"electrons_per_atom": 5.0, "centre_eV": -2.18, "lower_mark_eV": -4.8, "upper_mark_eV": -0.9}, "Se 4p": {"electrons_per_atom": 4.9, "centre_eV": -0.77, "lower_mark_eV": -3.3, "upper_mark_eV": -0.1}}, "shares_within_0.3_eV_of_the_valence_band_top_percent": {"Se 4p": 79, "O 2p": 17, "the rest": 3}, "shares_within_0.3_eV_of_the_conduction_band_bottom_percent": {"Se 4p": 13, "O 2p": 11, "As 4s": 10, "As 4p": 1, "the rest": 65}, "shares_of_the_highest_filled_state_percent": {"Se 4p": 84, "O 2p": 14, "the rest": 1}, "shares_of_the_lowest_empty_state_percent": {"Se 4p": 10, "O 2p": 9, "As 4s": 8, "As 4p": 1, "the rest": 72}}, "structure": {"cell": {"a": 6.854, "b": 5.938, "c": 8.955, "beta": 104.73}, "sites": [["K", "2e", 0.1766, 0.25, 0.0317], ["K", "2e", 0.2778, 0.25, 0.4822], ["K", "2e", 0.7476, 0.25, 0.2399], ["As", "2e", 0.8057, 0.25, 0.7103], ["O", "2e", 0.6941, 0.25, 0.519], ["O", "4f", 0.052, 0.5168, 0.2381], ["Se", "2e", 0.5566, 0.25, 0.8479]], "relaxed_in": "r²SCAN", "starting_structure": "a guess, made by putting other elements into another crystal's structure, and relaxing or resizing it with learned potentials"}, "ground_state": {"method": "r²SCAN", "program": "our DFT code", "energy_above_hull_meV_per_atom": 0, "magnetic_order": "none"}, "notes_on_the_results": {"notes": ["The highest energy at which K 3p holds most of the states is −12.25 eV, and the next band begins 0.45 eV above that.", "The rest of the states lies in shells that aren't named, such as most elements' outer s, or in no orbital, as between the atoms. At the conduction-band bottom it is so large that the named shells are a poor description. Most metals' empty p shells aren't projected on, so their neighbours' counts and shares take in part of that weight."]}, "run_times": {"this_property": ["Our DFT code, r²SCAN single point with density of states (16 atoms, 60 k-points, 630-point k-mesh for the density of states): 46 s on 16 vCPUs (Intel Xeon)."]}}